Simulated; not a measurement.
{"formula": "Ba3YScS6", "space_group": "R-3c", "property": "surface energy and band edges", "of": {"face": "(0 1 -1 2)", "terminations": ["S, with BaY at 0.65 Å beneath it as cut", "S, with Ba at 0.76 Å beneath it as cut"]}, "method": {"name": "r²SCAN+rVV10 on a slab", "program": "dft"}, "notes": ["The cut breaks 11.9 Ba–S (3.15 to 3.30 Å), 4.0 Y–S (2.76 Å) and 2.0 Sc–S (2.59 Å) bonds per nm², for the two new faces together.", "The slab's two sides differ, so its energy and stress are their means, and any pair of numbers is in the order of the terminations.", "The slab is bare and stoichiometric. A learned potential (PET-OMat) chose its cut.", "The remaining notes are on the crystal's structure and ground state.", "The gap in r²SCAN+rVV10 is typically 20 to 30% too narrow, by our tests."], "caution": "Some of these results are doubtful; see the notes after them.", "structure": {"cell": {"a": 12.074, "c": 13.773}, "sites": [["Ba", "18e", 0.377, 0, 0.25], ["Y", "6a", 0, 0, 0.25], ["Sc", "6b", 0, 0, 0], ["S", "36f", 0.0244, 0.1798, 0.3847]], "relaxed_in": "r²SCAN+rVV10", "starting_structure": "a guess, made by putting other elements into another crystal's structure, and relaxing or resizing it with learned potentials", "slab": {"atoms": 66, "thickness_A": 17.3, "surface_cell": {"a": 8.35, "b": 12.07, "gamma": 90.0}}}, "values": {"mean_surface_energy_J_per_m2": null, "ionisation_energy_eV": null, "electron_affinity_eV": null}, "ground_state": {"method": "r²SCAN+rVV10", "program": "dft", "energy_above_hull_meV_per_atom": 0, "magnetic_order": "none"}, "notes_on_the_results": {"notes": ["As cut, the slab has an electric field inside, from a polar cut or from charge that passes between its sides, and it wasn't relaxed. Another termination of this face needn't have one. Such a field tilts a slab's levels, and makes its energy depend on its thickness. So its figures are unreliable, and none is given as a value."], "on_the_method": {"known_error": "None applies, since it gives no value."}}, "run_times": {"this_property": ["The learned potential PET-OMat, first guess at the structure, which DFT may not use (22 atoms): 9 s on 4 vCPUs (AMD EPYC).", "The learned potential PET-OMat, screening and relaxations of candidate slabs, 6 runs: from 53 s (at most 128 atoms, 1 face) to 3.6 min (at most 128 atoms, 12 faces) on 16 vCPUs, summing to 15 min.", "r²SCAN+rVV10 relaxation in a fixed cell, 6 runs (4 k-points, cell with vacuum): from 21 s (44 atoms, 4 steps) to 1.7 min (110 atoms, 6 steps) on 16 vCPUs (AMD EPYC), summing to 4.6 min.", "r²SCAN+rVV10 single point, 22 runs: from 11 s (44 atoms, 2 k-points, cell with vacuum) to 6.5 min (110 atoms, 25 k-points, cell with vacuum) on 16 vCPUs (AMD EPYC), summing to 31 min.", "r²SCAN+rVV10 single point, 5 runs (22 atoms): from 19 s (3×3×3 k-mesh) to 32 s (32 k-points) on 4 vCPUs, summing to 2.0 min.", "r²SCAN+rVV10 single point with band energies, 3 runs (cell with vacuum): from 65 s (66 atoms, 6 k-points, bands at 17 k-points) to 2.7 min (110 atoms, 4 k-points, bands at 14 k-points) on 16 vCPUs (AMD EPYC), summing to 5.2 min.", "r²SCAN+rVV10 single point with band energies (22 atoms, 3×3×3 k-mesh, bands at 1 k-point): 19 s on 4 vCPUs (AMD EPYC).", "HSE06 single point with band energies (22 atoms, 3×3×3 k-mesh, bands at 3 k-points): 40 s on 16 vCPUs (AMD EPYC).", "HSE06 single point, 3 runs (cell with vacuum): from 50 s (44 atoms, 2 k-points) to 2.2 min (66 atoms, 2 k-points) on 16 vCPUs (AMD EPYC), summing to 4.3 min.", "Together these used 16 vCPU-hours.", "These runs were for 8 cuts of its faces together."]}}